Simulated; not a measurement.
{"property": "ideal tensile strength", "host": "Cu2O", "host_structure": "cuprite", "load": "tension along [1 1 0]", "series": ["Ideal strengths of cuprite Cu2O", "The ideal strength of cuprite crystals in tension along [1 1 0]"], "definition": "The crystal is stretched along [1 1 0], which is z, with its atoms and the other five stresses relaxed. The x axis is along [0 0 1]. The ideal strength is the first peak of the true stress against the engineering strain, along a path that keeps the cell's periodicity and the symmetry that the load leaves. It is an upper bound for a crystal with no defects, and real ones usually fail far below it.", "method": "r²SCAN, PBEsol and RPBE each relaxed the crystal and followed its own path, in VASP 6.6.1 (a patched build), in a cell of 6 atoms with 256 k-points and Gaussian smearing of 0.07 eV. All values are from plane waves to 600 eV and the PAW datasets Cu_GW and O_GW_new. Stresses were corrected for the basis's Pulay stress. An optimiser of ours relaxed whatever the load's symmetry leaves free, until what was left should change the stress by about 1% or 0.02 GPa, though a point, even the peak, can be some 6% high where the crystal is about to give way. The highest point was then nudged, within that symmetry, and relaxed again more tightly. A fall of under 2% or 0.03 GPa isn't counted as a peak. The peak is the highest calculated point, so its strain can be off by half a step, and its stress can be about 2% low. HSE06 is a single point at r²SCAN's peak, on 54 k-points. Its stress is the slope of its energy along that path, with r²SCAN's change to the finer mesh added, so it only estimates its own peak. The runs had no spin, and at the highest stress a start from parallel moments found no lower state. r²SCAN's path was tested near its highest stress, and further back if it was unstable there. The test took the phonons by finite displacements (Phonopy), at the 4 wavevectors of a supercell of 24 atoms with 27 k-points, and long waves in every direction from the elastic constants under that stress. It misses instabilities at other wavevectors, and any that has healed by that strain. Wavevectors are in the conventional cell's reciprocal vectors. A long wave's stiffness isn't given where a phonon at Γ is imaginary. Gaps are those on the k-mesh. There is no spin–orbit coupling, zero-point motion or temperature.", "known_errors": "On the cases calculated so far, the main method missed its check against published measurements, most of them taken from abstracts or at second hand: the limit in tension should be at least the strength of the best whiskers, nanowires and sheets, and was 2.4 times that at the median of 31 axes. But it was over 10% below in 5, mostly fcc metals along [1 1 0], whose measurements are themselves doubtful. Over all, the order was right in 84% of the pairs whose measurements differ by over 30%. In a sample of cases, a finer k-mesh with less smearing moved most peaks by under 1%, but several metals' by up to 7%. Where a curve pauses, the mesh can also decide whether that pause counts as the first peak, and so change the value severalfold. Single points in a second code, our DFT code, on the same structures gave most peak stresses within 2%, and all over 1 GPa within 6%. Where PBEsol's peak was estimated in the same way as HSE06's, as a test, it missed that functional's own by 1% at the median, but by over 10% in a few cases.", "peak_stress_GPa": {"r2SCAN": 23.5, "PBEsol": 22.2, "RPBE": 18.1, "HSE06": 29.2}, "agreement": "The methods span 11.1 GPa, or 48% of their mean size.", "strain_at_the_peak_percent": {"r2SCAN": 45.0, "PBEsol": 40.0, "RPBE": 45.0}, "how_the_path_ends": {"r2SCAN": "The stress falls steeply or the crystal gives way between the peak and a strain of 46.2%.", "PBEsol and RPBE": "The stress passes through a smooth peak."}, "earlier_instability": "In r²SCAN the path becomes unstable at about 25.8% strain and 14.9 GPa, which is 64% of its highest stress, by a long elastic wave that runs along about (1, 0, 0) in x, y and z and moves the atoms along (0, 0, 1). Beyond that the crystal would leave this path. It may fail there, or turn into a less symmetric form that carries more, which wasn't followed.", "peak_stress_over_modulus_under_this_load_r2SCAN": 1.056, "unstrained_crystal": {"space_group": "Pn-3m (224)", "conventional_cell_to_which_the_indices_refer": {"r2SCAN": {"a_ang": 4.247}, "PBEsol": {"a_ang": 4.222}, "RPBE": {"a_ang": 4.351}}, "modulus_under_this_load_from_the_elastic_constants_r2SCAN_GPa": 22.2, "the_same_from_a_parabola_through_the_path's_first_three_points_r2SCAN_GPa": 25.4, "structure_r2SCAN": {"cell_ang": [[0.0, 3.003, 3.003], [0.0, -3.003, 3.003], [4.247, 0.0, 0.0]], "atoms_ang": ["Cu 1.062 0.000 1.502", "Cu 1.062 0.000 4.505", "Cu 3.185 1.502 3.003", "Cu 3.185 -1.502 3.003", "O 0.000 0.000 0.000", "O 2.124 0.000 3.003"]}}, "path_r2SCAN": {"columns": ["strain_percent", "stress_GPa", "energy_meV_per_atom", "volume_change_percent", "strain_along_x_percent", "strain_along_y_percent", "the_Cu–O_bond_that_stretches_most_ang", "gap_eV"], "rows": ["0.0 | 0.0 | 0.0 | 0.0 | 0.0 | 0.0 | 1.839 | 0.79", "1.0 | 0.24 | 0.1 | 0.1 | -0.5 | -0.4 | 1.84 | 0.77", "2.5 | 0.57 | 0.6 | 0.1 | -1.1 | -1.3 | 1.842 | 0.76", "5.0 | 1.15 | 2.1 | -0.1 | -2.3 | -2.6 | 1.847 | 0.74", "7.5 | 2.02 | 5.0 | -0.3 | -3.8 | -3.6 | 1.853 | 0.72", "10.0 | 3.17 | 9.7 | -0.6 | -5.3 | -4.6 | 1.861 | 0.7", "12.5 | 4.64 | 16.6 | -0.9 | -7.0 | -5.3 | 1.871 | 0.69", "15.0 | 6.16 | 25.9 | -1.3 | -9.4 | -5.2 | 1.883 | 0.72", "17.5 | 8.07 | 37.8 | -1.6 | -11.5 | -5.4 | 1.899 | 0.74", "20.0 | 10.1 | 52.8 | -2.0 | -13.7 | -5.3 | 1.916 | 0.69", "22.5 | 12.1 | 70.5 | -2.4 | -16.1 | -5.0 | 1.936 | 0.59", "25.0 | 14.2 | 91.3 | -2.6 | -18.0 | -5.1 | 1.958 | 0.42", "27.5 | 16.4 | 115.0 | -2.8 | -19.9 | -4.8 | 1.984 | 0.22", "30.0 | 18.2 | 141.1 | -2.9 | -22.1 | -4.1 | 2.011 | 0.0", "32.5 | 20.0 | 169.2 | -2.6 | -23.3 | -4.2 | 2.041 | 0.0", "35.0 | 21.4 | 198.9 | -2.4 | -24.3 | -4.5 | 2.072 | 0.0", "37.5 | 22.6 | 230.4 | -2.0 | -25.6 | -4.3 | 2.103 | 0.0", "40.0 | 23.3 | 262.6 | -1.8 | -26.7 | -4.3 | 2.136 | 0.0", "42.5 | 23.4 | 294.9 | -1.9 | -27.8 | -4.7 | 2.167 | 0.0", "45.0 | 23.5 | 326.9 | -1.7 | -28.6 | -5.0 | 2.199 | 0.0", "46.2 | 22.4 | 342.5 | -2.8 | -30.0 | -5.1 | 2.212 | 0.0"]}, "tests_of_stability_r2SCAN": {"columns": ["strain_percent", "lowest_phonon", "stiffness_of_the_softest_long_wave_GPa"], "rows": ["25.0 | 1.52 THz at q = (0, 0.5, 0.5) | 0.3", "27.5 | 1.33 THz at q = (0, 0.5, 0.5) | -0.7", "30.0 | 0.81 THz at q = (0, 0.5, 0.5) | -1.8", "32.5 | 0.86i THz at q = (0, 0.5, 0.5) | -4.2", "37.5 | 3.63i THz at Γ | –"]}, "path_PBEsol_strain_percent_and_stress_GPa": "0.0 0.03; 1.0 0.17; 2.5 0.4; 5.0 0.99; 7.5 1.77; 10.0 2.83; 12.5 4.17; 15.0 5.77; 17.5 7.59; 20.0 9.5; 22.5 11.6; 25.0 13.6; 27.5 15.5; 30.0 17.4; 32.5 19.2; 35.0 20.7; 37.5 21.5; 40.0 22.2; 42.5 22.1; 43.8 21.2; 45.0 17.4", "path_RPBE_strain_percent_and_stress_GPa": "0.0 -0.01; 1.0 0.25; 2.5 0.72; 5.0 1.5; 7.5 2.45; 10.0 3.54; 12.5 4.81; 15.0 6.19; 17.5 7.72; 20.0 9.22; 22.5 10.8; 25.0 12.3; 27.5 13.6; 30.0 14.8; 32.5 16.0; 35.0 16.8; 37.5 17.5; 40.0 18.1; 42.5 18.1; 45.0 18.1; 47.5 18.1; 50.0 17.6", "at_the_highest_stress_r2SCAN": {"space_group": "Cmme (67)", "stresses_xx_yy_zz_yz_xz_xy_GPa_tension_positive": [-0.01, -0.01, 23.5, 0.0, 0.0, 0.0], "bonds_in_the_cell_with_their_lengths_unstrained_and_here_ang": ["4 Cu–O: 1.84 to 2.20", "4 Cu–O: 1.84 to 1.87"], "structure": {"cell_ang": [[0.0, 2.852, 4.355], [0.0, -2.852, 4.355], [3.031, 0.0, 0.0]], "atoms_ang": ["Cu 0.758 0.000 2.177", "Cu 0.758 0.000 6.532", "Cu 2.273 1.426 4.355", "Cu 2.273 -1.426 4.355", "O 0.447 0.000 0.000", "O 1.069 0.000 4.355"]}}, "gaps_there_on_HSE06's_mesh_eV": {"HSE06": 0.0, "r2SCAN": 0.0}, "run_times": ["r²SCAN relaxation of the crystal, in VASP (6 atoms): 124 s on 16 vCPUs (AMD EPYC).", "r²SCAN relaxations along the path, in VASP, 2 runs (6 atoms): 908 to 1,223 s each on 16 vCPUs (AMD EPYC).", "r²SCAN single point at the peak, and a trial of moments, in VASP (6 atoms): 203 s on 16 vCPUs (AMD EPYC).", "HSE06 single point at the peak, in VASP (6 atoms): 385 s on 32 vCPUs (AMD EPYC).", "r²SCAN single point at the peak, in VASP (6 atoms): 45 s on 16 vCPUs (AMD EPYC).", "r²SCAN phonons and stiffness of the unstrained crystal, in VASP (24 atoms): 298 s on 32 vCPUs (Intel Xeon).", "r²SCAN phonons and stiffness of the strained crystal, in VASP, 5 runs (24 atoms): 867 to 1,412 s each on 32 vCPUs (AMD EPYC, Intel Xeon).", "PBEsol relaxation of the crystal, in VASP (6 atoms): 32 s on 16 vCPUs (Intel Xeon).", "PBEsol relaxations along the path, in VASP (6 atoms): 821 s on 16 vCPUs (AMD EPYC).", "RPBE relaxation of the crystal, in VASP (6 atoms): 29 s on 16 vCPUs (Intel Xeon).", "RPBE relaxations along the path, in VASP (6 atoms): 791 s on 16 vCPUs (AMD EPYC)."]}